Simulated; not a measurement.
{"series": "O replaced by S, on a rearranged form of bare β-Ga₂O₃(010)", "what_changes": "the coverage", "about": "These values are gathered from the members' own records, and the series may have further members that aren't given here. A pair of members is compared in the methods that have both. The methods disagree on it if two put it in opposite orders, each by more than any stated margin, and it's otherwise too close to tell if one is within that margin. Signs are counted likewise. A percentage is null where the mean size is within the margin. Agreement between methods doesn't show that they're right.", "quantities": [{"quantity": "the mean energy of O(surface) + H₂S(g) → S(surface) + H₂O(g), in eV", "methods_and_checks": ["r²SCAN+rVV10, on the lowest structures that a search on learned potentials and DFT's relaxations found. A mean or a change counts from the starting surface. RPBE, rev-vdW-DF2 and HSE06 are single points on the r²SCAN+rVV10 structures and lattice, and of those only rev-vdW-DF2 has dispersion. The cell keeps the untreated lattice, so a modified layer can be strained. Energies have no zero-point, thermal or spin–orbit terms, and none is a barrier. These values haven't been checked against measurements. The starting surface is a rearranged form, which a search with nothing added found below the surface as it was first made."], "members": [{"member": "0.7 per nm², or 1/2 for each (1×1) cell of the unreconstructed face", "note": "The added atoms lie on the surface, and break none of its back bonds.", "r²SCAN+rVV10": -1.32, "RPBE": -1.25, "rev-vdW-DF2": -1.28, "HSE06": -1.38}, {"member": "2.9 per nm², or 2 for each (1×1) cell of the unreconstructed face", "note": "The added atoms lie on the surface, and break none of its back bonds.", "r²SCAN+rVV10": -1.24, "RPBE": -1.16, "rev-vdW-DF2": -1.2, "HSE06": -1.28}, {"member": "5.1 per nm², or 7/2 for each (1×1) cell of the unreconstructed face", "note": "The added atoms lie on the surface, and break none of its back bonds.", "r²SCAN+rVV10": -0.96, "RPBE": -0.89, "rev-vdW-DF2": -0.95, "HSE06": -1.0}, {"member": "7.3 per nm², or 5 for each (1×1) cell of the unreconstructed face", "note": "Back bonds broken in the cell, besides those of the atoms that were exchanged: 3. Added atoms that lie beneath a neighbour: 1. Atoms other than H, N, O, S and halogens that lie over 1.2 Å from the starting places that they best match: 2 Ga (up to 1.9 Å).", "r²SCAN+rVV10": -0.79, "RPBE": -0.68, "rev-vdW-DF2": -0.79, "HSE06": -0.81}, {"member": "10.2 per nm², or 7 for each (1×1) cell of the unreconstructed face", "note": "Back bonds broken in the cell, besides those of the atoms that were exchanged: 2. Added atoms that lie beneath a neighbour: 4. Atoms other than H, N, O, S and halogens that lie over 1.2 Å from the starting places that they best match: 3 Ga (up to 2.0 Å).", "r²SCAN+rVV10": -0.55, "RPBE": -0.48, "rev-vdW-DF2": -0.58, "HSE06": -0.58}], "agreement": {"margin": 0.03, "all methods": {"on_each_member's_sign": {"agree": 5, "disagree": 0}, "on_each_pair's_order": {"agree": 10, "disagree": 0}}, "RPBE against r²SCAN+rVV10": {"on_each_member's_sign": {"agree": 5, "disagree": 0}, "on_each_pair's_order": {"agree": 10, "disagree": 0}, "mean_difference": 0.08, "mean_absolute_difference_as_percent_of_the_mean_size": 8.2, "mean_absolute_difference_in_changes_between_members_as_percent_of_their_mean_size": 4.5}, "rev-vdW-DF2 against r²SCAN+rVV10": {"on_each_member's_sign": {"agree": 5, "disagree": 0}, "on_each_pair's_order": {"agree": 10, "disagree": 0}, "mean_difference": 0.012, "mean_absolute_difference_as_percent_of_the_mean_size": 2.5, "mean_absolute_difference_in_changes_between_members_as_percent_of_their_mean_size": 9.0}, "HSE06 against r²SCAN+rVV10": {"on_each_member's_sign": {"agree": 5, "disagree": 0}, "on_each_pair's_order": {"agree": 10, "disagree": 0}, "mean_difference": -0.038, "mean_absolute_difference_as_percent_of_the_mean_size": 3.9, "mean_absolute_difference_in_changes_between_members_as_percent_of_their_mean_size": 4.5}}}, {"quantity": "the rise of the vacuum level over the slab's inside, in eV", "methods_and_checks": [{"for": ["0.7 per nm², or 1/2 for each (1×1) cell of the unreconstructed face", "2.9 per nm², or 2 for each (1×1) cell of the unreconstructed face", "5.1 per nm², or 7/2 for each (1×1) cell of the unreconstructed face"], "about": "r²SCAN+rVV10, on the lowest structures that a search on learned potentials and DFT's relaxations found. A mean or a change counts from the starting surface. RPBE, rev-vdW-DF2 and HSE06 are single points on the r²SCAN+rVV10 structures and lattice, and of those only rev-vdW-DF2 has dispersion. The cell keeps the untreated lattice, so a modified layer can be strained. Energies have no zero-point, thermal or spin–orbit terms, and none is a barrier. These values haven't been checked against measurements. The starting surface is a rearranged form, which a search with nothing added found below the surface as it was first made."}, {"for": ["7.3 per nm², or 5 for each (1×1) cell of the unreconstructed face", "10.2 per nm², or 7 for each (1×1) cell of the unreconstructed face"], "about": "r²SCAN+rVV10, on the lowest structures that a search on learned potentials and DFT's relaxations found. A mean or a change counts from the starting surface. RPBE, rev-vdW-DF2 and HSE06 are single points on the r²SCAN+rVV10 structures and lattice, and of those only rev-vdW-DF2 has dispersion. The cell keeps the untreated lattice, so a modified layer can be strained. Energies have no zero-point, thermal or spin–orbit terms, and none is a barrier. These values haven't been checked against measurements. The starting surface is a rearranged form, which a search with nothing added found below the surface as it was first made. A rebuilt layer's shift of levels depends on the structure that its search ended in, which all the methods share. In 76 such layers a second search moved it by a mean 22% (0.24 eV) in r²SCAN+rVV10, and by up to 2 eV, with a change of sign. It moved 78 plain overlayers' shifts by a mean 4%, and seven of those by 0.05 to 0.5 eV."}], "members": [{"member": "0.7 per nm², or 1/2 for each (1×1) cell of the unreconstructed face", "r²SCAN+rVV10": 0.05, "RPBE": 0.05, "rev-vdW-DF2": 0.02, "HSE06": 0.06}, {"member": "2.9 per nm², or 2 for each (1×1) cell of the unreconstructed face", "r²SCAN+rVV10": 0.18, "RPBE": 0.2, "rev-vdW-DF2": 0.08, "HSE06": 0.2}, {"member": "5.1 per nm², or 7/2 for each (1×1) cell of the unreconstructed face", "r²SCAN+rVV10": 0.14, "RPBE": 0.16, "rev-vdW-DF2": 0.02, "HSE06": 0.16}, {"member": "7.3 per nm², or 5 for each (1×1) cell of the unreconstructed face", "r²SCAN+rVV10": -0.64, "RPBE": -0.58, "rev-vdW-DF2": -0.7, "HSE06": -0.66}, {"member": "10.2 per nm², or 7 for each (1×1) cell of the unreconstructed face", "r²SCAN+rVV10": -0.35, "RPBE": -0.31, "rev-vdW-DF2": -0.44, "HSE06": -0.36}], "agreement": {"margin": 0.03, "all methods": {"on_each_member's_sign": {"agree": 3, "disagree": 0, "too_close_to_tell": 2}, "on_each_pair's_order": {"agree": 9, "disagree": 0, "too_close_to_tell": 1}}, "RPBE against r²SCAN+rVV10": {"on_each_member's_sign": {"agree": 5, "disagree": 0}, "on_each_pair's_order": {"agree": 10, "disagree": 0}, "mean_difference": 0.028, "mean_absolute_difference_as_percent_of_the_mean_size": 10.3, "mean_absolute_difference_in_changes_between_members_as_percent_of_their_mean_size": 6.6}, "rev-vdW-DF2 against r²SCAN+rVV10": {"on_each_member's_sign": {"agree": 3, "disagree": 0, "too_close_to_tell": 2}, "on_each_pair's_order": {"agree": 9, "disagree": 0, "too_close_to_tell": 1}, "mean_difference": -0.08, "mean_absolute_difference_as_percent_of_the_mean_size": 29.4, "mean_absolute_difference_in_changes_between_members_as_percent_of_their_mean_size": 10.3}, "HSE06 against r²SCAN+rVV10": {"on_each_member's_sign": {"agree": 5, "disagree": 0}, "on_each_pair's_order": {"agree": 10, "disagree": 0}, "mean_difference": 0.004, "mean_absolute_difference_as_percent_of_the_mean_size": 5.9, "mean_absolute_difference_in_changes_between_members_as_percent_of_their_mean_size": 5.2}}}]}